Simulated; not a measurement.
{"film": "amorphous In–Ga–Zn oxide (In:Ga:Zn = 1:4:1)", "defect": "one added Cl", "series": "Added Cl atoms in amorphous In–Ga–Zn oxide (In:Ga:Zn = 1:4:1), from site to site", "method": "Plane-wave PAW DFT in our DFT code, at the one k-point (¼, ¼, ¼) and at the film's own fixed lattice. r²SCAN found the structures, with the middle of a smooth cutoff at 330 eV in the searches and then at 540 eV. HSE06, DD-PBE0 and HISS are single points at those structures, at 510 eV. DD-PBE0 has 1/ε∞ = 0.294 of exact exchange, by the film's calculated ε∞, and HISS is a double range-separated hybrid. An even number of electrons was relaxed without spin, and then tested for a lower magnetic state in r²SCAN, but not in the hybrids. \"HSE06, relaxed\" is no single point, but has each structure converged again in HSE06. At each charge DFT relaxed starting structures about the site. Where a first round of those gave a form of the wanted sort, with an even number of electrons, a learned potential proposed more. The lowest form of that sort was taken, which needn't be the lowest in the cell. Where hops were searched, it then settled, step by step, into any lower minimum that it reaches with its charge kept, either over less than 0.2 eV or, if that minimum is no hop away, by a way no higher than its lowest hop. The film wasn't annealed about it. Only the ion Cl⁻ was searched, between the film's atoms or in the place of an O that it pushes out. The first starts lay within about 3.5 Å of the chosen O, and were followed wherever they relaxed to. A hop moves the defect by over 1.5 Å, or changes which anions are bonded to each other. It keeps its charge all the way, and in r²SCAN has a barrier back of at least 0.15 eV. Ways on which the charge leaves for a band weren't aimed at, and don't count. A move of under 2.5 Å counts only if the ion both loses a metal and gains one. Changing places with an O was hardly searched. A hop may only cross the void that it's in, and leaving that can take several times as much, so the lowest doesn't show how mobile it is. A hop's barrier is r²SCAN's highest saddle over the start, with no zero-point energy or correction for images. Where it has several, those within 0.1 eV of that one were tested too, and some lower ones, as where its prefactor is large. Its rate adds the waiting time over any of them that lengthens the wait by a quarter or more in some method. An untested one may still be the slowest. A rate is along that one way, and counts no time in any minimum but the start. A hop's end may fall further. A single hop may be undone, so these aren't the activation energies of diffusion. Climbing-image nudged elastic bands (NEBs) ran towards the likeliest neighbouring minima. A saddle was sought at each hump, and any that converged was relaxed down both sides, until saddles, or NEBs with no hump, joined the two ends, or a few rounds had run. The lowest hops found are given, with each sort of end in turn. Rates are from harmonic transition-state theory with quantum modes and no thermal expansion, times Skodje and Truhlar's tunnelling factor for a parabolic barrier. A prefactor is one saddle's rate divided by exp(−barrier/kT), so it includes the zero-point energy, which the barrier leaves out. Every method's rate has r²SCAN's prefactor, in which any other mode within 15 cm⁻¹ of zero counts as 15. The modes are the whole cell's, at the lower cutoff. Structures and charges are r²SCAN's. A way that was still unjoined after a few rounds of NEBs was dropped, unless those put it under every joined hop, in which case more were run. In, Ga and Zn count as bonded to O, F or N within 2.65, 2.35 and 2.5 Å, and to Cl within 0.35 more. Two anions are bonded within 2.1 Å, or 2.3 with Cl. A metal's count of O leaves out an added O₂. Its bond to O is broken or made if it passes that length by 0.15 Å on both sides.", "film's_making": "The film is modelled by 8 cubic, periodic and stoichiometric cells of 174 atoms, with no surface and no hydrogen of their own. A learned potential cooled each from a melt, at 10 K/ps from 1,900 to 700 K, at no pressure. r²SCAN relaxed the cells to zero pressure, though a cube keeps a shear stress of about 1 GPa, and aged them: it put a vacancy (neutral, and +2) or a proton at each O, or a hydride beside each metal atom, relaxed, undid that and relaxed again, and kept any form that was over 0.04 eV lower with no O–O or metal–metal bond. A wider search can still find lower ones. A sputtered or ALD film isn't made so, and its structure may differ.", "known_errors": "At 14 sites of seven such defects in two compositions, r²SCAN's search was repeated with about twice the starts and paths. Two, of F and Cl in an O's place, found lower starts and hadn't ended. Of the others' 14 lowest barriers, eight stayed within 0.05 eV, and six fell, by 3 to 23%, so a lower hop is often missed. Converged again in cells four times as large, in r²SCAN at the lower cutoff, 13 barriers moved by 0.06 eV (root mean square; 4% of their mean), and one of them by about 20%. Another, which moves 26 atoms, didn't converge there. At the same structures, 94 r²SCAN barriers, none of them O₂'s, differed in VASP by 0.05 eV (root mean square; 4% of their mean), and the oxide ion's by 9%. Against the RPA at the same structures, 131 barriers of F, Cl, N₂ and the oxide ion differed by 8% in r²SCAN, 4% in HSE06, 5% in DD-PBE0 and 14% in HISS (root mean squares, over their mean of 1.3 eV). These defects' prefactors weren't tested, and nor was the harmonic approximation.", "lab_check": "We know of no measured barrier or rate that is surely this defect's, so these values are unchecked.", "cell": {"atoms": "In12 Ga48 Zn12 O102", "side_Å": 12.86, "film's_density_g/cm³": 5.53}, "site": "cell 5, site 133, an O that was chosen at random, apart from its cell's others", "charges": [{"charge": "−1", "start": {"it_is": "a chloride ion", "its_anions": [{"atom": "Cl", "its_metals_(and_how_many_O_each_has)": "Ga at 2.30 Å (4 O), In at 2.55 Å (5 O)", "Bader_charge_e": -0.62}]}, "search": "21 relaxations at neighbouring places, 19 NEBs and 13 saddles, some of which may be the same", "hops": [{"hop": "Cl moves to another place", "its_move_Å": 1.8, "its_metals": {"kept": "In", "lost": "Ga", "gained": "Ga"}, "saddles_on_the_way": 2, "at_the_highest": "a rearrangement on the way", "film's_change": {"furthest_move": "Cl by 1.80 Å", "move_over_0.5_Å": "1 Cl, 7 O and 1 Zn", "bonds_broken": "1 In–O, 2 Ga–O and 3 Zn–O", "bonds_made": "4 Ga–O and 1 Zn–O"}, "saddle": {"its_unstable_mode_moves_most": "O", "its_anions": [{"atom": "Cl", "its_metals_(and_how_many_O_each_has)": "In at 2.43 Å (5 O), Ga at 2.52 Å (4 O)", "Bader_charge_e": -0.64}], "moving_O's_metals": "Ga at 1.80 Å (4 O), Ga at 1.86 Å (5 O)", "atoms_within_3.5_Å_of_the_moving_O_xyz": "O 0.00 0.00 0.00; Ga -1.58 -0.81 -0.32; Ga 1.41 -0.11 1.21; O 2.39 0.43 -0.64; Ga -0.80 2.02 -1.29; O -2.32 0.92 -0.76; O 0.16 0.98 -2.62; Zn 1.94 -1.20 -1.63; O -2.22 -1.23 1.32; O 0.41 -0.48 2.84; Ga 1.80 1.57 -1.94; O 2.41 -1.68 1.10; O 0.84 2.95 -0.99; Ga -2.69 1.73 0.85; O 0.51 2.23 2.50; O 0.51 -1.95 -2.75; O -2.42 -1.66 -1.74", "imaginary_wavenumber_cm⁻¹": 101}, "end": {"it_is": "a chloride ion", "its_anions": [{"atom": "Cl", "its_metals_(and_how_many_O_each_has)": "Ga at 2.44 Å (4 O), In at 2.45 Å (5 O)", "Bader_charge_e": -0.62}]}, "end_over_the_start_eV": {"r²SCAN": 1.44, "HSE06": 1.46, "DD-PBE0": 1.5, "HISS": 1.59, "HSE06, relaxed": 1.46}, "barrier_eV": {"r²SCAN": 2.06, "HSE06": 2.09, "DD-PBE0": 2.14, "HISS": 2.28, "HSE06, relaxed": 2.08}, "barrier's_range_across_methods": {"eV": 0.22, "percent_of_their_mean": 10}, "zero-point_change_eV": -0.04, "other_saddles_that_slow_it": [{"over_r²SCAN's_highest_eV": {"r²SCAN": -0.05, "HSE06": -0.02, "DD-PBE0": -0.01, "HISS": 0.01}, "imaginary_wavenumber_cm⁻¹": 64, "zero-point_change_eV": -0.04, "prefactor_THz": {"100 °C": 70.0, "250 °C": 60.0, "400 °C": 56.0}}], "rates": {"100 °C": {"prefactor_THz": 58.0, "log10_of_the_rate_per_second": {"r²SCAN": -14.1, "HSE06": -14.7, "DD-PBE0": -15.3, "HISS": -17.3, "HSE06, relaxed": -14.5}, "range_in_decades": 3.2}, "250 °C": {"prefactor_THz": 50.0, "log10_of_the_rate_per_second": {"r²SCAN": -6.2, "HSE06": -6.7, "DD-PBE0": -7.1, "HISS": -8.6, "HSE06, relaxed": -6.5}, "range_in_decades": 2.3}, "400 °C": {"prefactor_THz": 47.0, "log10_of_the_rate_per_second": {"r²SCAN": -1.9, "HSE06": -2.2, "DD-PBE0": -2.6, "HISS": -3.7, "HSE06, relaxed": -2.1}, "range_in_decades": 1.8}}, "notes": ["Its rates count the other saddle given too, while the barrier and the prefactor beside them are those of r²SCAN's highest alone. A height over it is from single points at both saddles, as the search left them, with spin tested only at a narrow gap. Relaxed HSE06 takes HSE06's."]}, {"hop": "Cl moves to another place", "its_move_Å": 2.7, "its_metals": {"kept": "none", "lost": "InGa", "gained": "GaZn"}, "saddles_on_the_way": 2, "film's_change": {"furthest_move": "Cl by 2.70 Å", "move_over_0.5_Å": "1 Cl, 8 O, 3 Ga, 1 In and 1 Zn", "bonds_broken": "2 In–O, 8 Ga–O and 4 Zn–O", "bonds_made": "2 In–O, 7 Ga–O and 1 Zn–O"}, "saddle": {"its_unstable_mode_moves_most": "O", "its_anions": [{"atom": "Cl", "its_metals_(and_how_many_O_each_has)": "Ga at 2.36 Å (4 O), In at 2.45 Å (4 O), Ga at 2.60 Å (5 O)", "Bader_charge_e": -0.59}], "moving_O's_metals": "Ga at 1.83 Å (5 O), Zn at 1.89 Å (5 O)", "atoms_within_3.5_Å_of_the_moving_O_xyz": "O 0.00 0.00 0.00; Ga 0.19 1.62 0.83; Zn 0.72 0.31 -1.72; O -0.20 0.39 2.55; O 1.23 2.22 -0.74; Ga -2.47 0.89 -0.64; O -1.47 2.30 0.16; Cl -2.48 -1.33 0.16; O 1.86 -1.23 -1.89; Ga 1.39 -0.54 2.56; Ga 2.91 -1.33 -0.44; In -2.03 -0.66 2.48; O 2.88 -0.74 1.44; O -0.35 -0.37 -3.27; O 1.64 2.32 1.92", "imaginary_wavenumber_cm⁻¹": 184}, "end": {"it_is": "a chloride ion", "its_anions": [{"atom": "Cl", "its_metals_(and_how_many_O_each_has)": "Ga at 2.44 Å (4 O), Zn at 2.60 Å (4 O)", "Bader_charge_e": -0.7}]}, "end_over_the_start_eV": {"r²SCAN": 0.73, "HSE06": 0.82, "DD-PBE0": 0.86, "HISS": 0.9, "HSE06, relaxed": 0.82}, "barrier_eV": {"r²SCAN": 2.32, "HSE06": 2.44, "DD-PBE0": 2.51, "HISS": 2.61, "HSE06, relaxed": 2.43}, "barrier's_range_across_methods": {"eV": 0.29, "percent_of_their_mean": 12}, "zero-point_change_eV": -0.06, "rates": {"100 °C": {"prefactor_THz": 37.0, "log10_of_the_rate_per_second": {"r²SCAN": -17.8, "HSE06": -19.4, "DD-PBE0": -20.3, "HISS": -21.7, "HSE06, relaxed": -19.3}, "range_in_decades": 4.0}, "250 °C": {"prefactor_THz": 29.0, "log10_of_the_rate_per_second": {"r²SCAN": -8.9, "HSE06": -10.0, "DD-PBE0": -10.7, "HISS": -11.7, "HSE06, relaxed": -10.0}, "range_in_decades": 2.8}, "400 °C": {"prefactor_THz": 26.0, "log10_of_the_rate_per_second": {"r²SCAN": -4.0, "HSE06": -4.8, "DD-PBE0": -5.4, "HISS": -6.1, "HSE06, relaxed": -4.8}, "range_in_decades": 2.2}}, "notes": ["Much of the cell rearranges on the way, so its barrier and prefactor may depend strongly on the cell's size."]}]}], "note_on_the_runs": "A run of rough relaxations has up to four, with the time of all and the steps of the longest.", "run_times": ["rough r²SCAN relaxations of a search, in our DFT code, 6 runs (175 atoms): 205 to 961 s each on 4 vCPUs (AMD EPYC).", "rough r²SCAN bands, with their saddles and descents, in our DFT code, 19 runs (175 atoms): 261 to 5,066 s each on 4 vCPUs (AMD EPYC, Intel Xeon).", "r²SCAN saddle search and single point, in our DFT code, 2 runs (175 atoms): 318 to 321 s each on 8 vCPUs (Intel Xeon).", "single points in HSE06, DD-PBE0, HISS, with the search for lower states, in our DFT code, 4 runs (175 atoms): 41 to 70 s each on one H100.", "HSE06 saddle search and single point, in our DFT code, 2 runs (175 atoms): 31 to 37 s each on one H100.", "r²SCAN relaxation and single point, in our DFT code, 2 runs (175 atoms): 390 to 415 s each on 8 vCPUs (Intel Xeon).", "HSE06 relaxation and single point, in our DFT code, 2 runs (175 atoms): 24 to 35 s each on one H100.", "the whole cell's rough r²SCAN force constants, by finite differences, in our DFT code, 4 runs (175 atoms): 190 to 225 s each on one H100.", "single points in r²SCAN, HSE06, DD-PBE0, HISS, with the search for lower states, in our DFT code, 2 runs (175 atoms): 49 to 53 s each on one H100."]}